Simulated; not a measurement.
{"series": "Ordered monolayers: R–SO₃H → RSO₃* + ½ H₂; bare Mo(110); 4.09 molecules per nm²", "what_changes": "the tail", "about": "These values are gathered from the members' own records, and the series may have further members that aren't given here. A pair of members is compared in the methods that have both. The methods disagree on it if two put it in opposite orders, each by more than any stated margin, and it's otherwise too close to tell if one is within that margin. Signs are counted likewise. A percentage is null where the mean size is within the margin. Agreement between methods doesn't show that they're right.", "quantities": [{"quantity": "the energy of the equation, per molecule, in eV", "methods_and_checks": ["Plane-wave PAW DFT in VASP 6.6.1, at 0 K with no vibrations. rev-vdW-DF2 relaxed the structures, and r²SCAN+rVV10, optB88-vdW and BEEF-vdW are single points on those. These calculations missed our marks against measured monolayers, as their changes of work function are off by 69 to 87%, mostly too negative, and their energies are unchecked. A second, harder search of 55 random layers found a packing over 0.1 eV lower for 3 of them, by up to 0.3 eV (16%). It moved their changes of work function, which depend strongly on the packing, by about 0.14 eV (12%) on average, and by up to 1.6 eV."], "members": [{"member": "R = butyl", "rev-vdW-DF2": -2.77, "r²SCAN+rVV10": -3.0, "optB88-vdW": -3.0, "BEEF-vdW": -2.4}, {"member": "R = phenyl", "rev-vdW-DF2": -2.86, "r²SCAN+rVV10": -3.1, "optB88-vdW": -3.1, "BEEF-vdW": -2.48}, {"member": "R = octyl", "rev-vdW-DF2": -3.07, "r²SCAN+rVV10": -3.3, "optB88-vdW": -3.44, "BEEF-vdW": -2.68}, {"member": "R = dodecyl", "rev-vdW-DF2": -3.43, "r²SCAN+rVV10": -3.66, "optB88-vdW": -3.93, "BEEF-vdW": -2.93}, {"member": "R = octadecyl", "rev-vdW-DF2": -3.9, "r²SCAN+rVV10": -4.15, "optB88-vdW": -4.63, "BEEF-vdW": -3.2}], "agreement": {"margin": 0.1, "all methods": {"on_each_member's_sign": {"agree": 5, "disagree": 0}, "on_each_pair's_order": {"agree": 9, "disagree": 0, "too_close_to_tell": 1}}, "r²SCAN+rVV10 against rev-vdW-DF2": {"on_each_member's_sign": {"agree": 5, "disagree": 0}, "on_each_pair's_order": {"agree": 9, "disagree": 0, "too_close_to_tell": 1}, "mean_difference": -0.236, "mean_absolute_difference_as_percent_of_the_mean_size": 7.4, "mean_absolute_difference_in_changes_between_members_as_percent_of_their_mean_size": 1.8}, "optB88-vdW against rev-vdW-DF2": {"on_each_member's_sign": {"agree": 5, "disagree": 0}, "on_each_pair's_order": {"agree": 9, "disagree": 0, "too_close_to_tell": 1}, "mean_difference": -0.414, "mean_absolute_difference_as_percent_of_the_mean_size": 12.9, "mean_absolute_difference_in_changes_between_members_as_percent_of_their_mean_size": 44.5}, "BEEF-vdW against rev-vdW-DF2": {"on_each_member's_sign": {"agree": 5, "disagree": 0}, "on_each_pair's_order": {"agree": 9, "disagree": 0, "too_close_to_tell": 1}, "mean_difference": 0.468, "mean_absolute_difference_as_percent_of_the_mean_size": 14.6, "mean_absolute_difference_in_changes_between_members_as_percent_of_their_mean_size": 27.6}}}, {"quantity": "the change of work function, in eV", "methods_and_checks": ["Plane-wave PAW DFT in VASP 6.6.1, at 0 K with no vibrations. rev-vdW-DF2 relaxed the structures, and r²SCAN+rVV10, optB88-vdW and BEEF-vdW are single points on those. These calculations missed our marks against measured monolayers, as their changes of work function are off by 69 to 87%, mostly too negative, and their energies are unchecked. A second, harder search of 55 random layers found a packing over 0.1 eV lower for 3 of them, by up to 0.3 eV (16%). It moved their changes of work function, which depend strongly on the packing, by about 0.14 eV (12%) on average, and by up to 1.6 eV."], "members": [{"member": "R = butyl", "rev-vdW-DF2": -2.94, "r²SCAN+rVV10": -3.04, "optB88-vdW": -2.91, "BEEF-vdW": -2.75}, {"member": "R = phenyl", "rev-vdW-DF2": -2.81, "r²SCAN+rVV10": -2.95, "optB88-vdW": -2.77, "BEEF-vdW": -2.64}, {"member": "R = octyl", "rev-vdW-DF2": -2.93, "r²SCAN+rVV10": -3.03, "optB88-vdW": -2.91, "BEEF-vdW": -2.75}, {"member": "R = dodecyl", "rev-vdW-DF2": -2.88, "r²SCAN+rVV10": -2.98, "optB88-vdW": -2.85, "BEEF-vdW": -2.71}, {"member": "R = octadecyl", "rev-vdW-DF2": -2.92, "r²SCAN+rVV10": -3.02, "optB88-vdW": -2.89, "BEEF-vdW": -2.74}], "agreement": {"margin": 0.3, "all methods": {"on_each_member's_sign": {"agree": 5, "disagree": 0}, "on_each_pair's_order": {"agree": 0, "disagree": 0, "too_close_to_tell": 10}}, "r²SCAN+rVV10 against rev-vdW-DF2": {"on_each_member's_sign": {"agree": 5, "disagree": 0}, "on_each_pair's_order": {"agree": 0, "disagree": 0, "too_close_to_tell": 10}, "mean_difference": -0.108, "mean_absolute_difference_as_percent_of_the_mean_size": 3.7, "mean_absolute_difference_in_changes_between_members_as_percent_of_their_mean_size": null}, "optB88-vdW against rev-vdW-DF2": {"on_each_member's_sign": {"agree": 5, "disagree": 0}, "on_each_pair's_order": {"agree": 0, "disagree": 0, "too_close_to_tell": 10}, "mean_difference": 0.03, "mean_absolute_difference_as_percent_of_the_mean_size": 1.0, "mean_absolute_difference_in_changes_between_members_as_percent_of_their_mean_size": null}, "BEEF-vdW against rev-vdW-DF2": {"on_each_member's_sign": {"agree": 5, "disagree": 0}, "on_each_pair's_order": {"agree": 0, "disagree": 0, "too_close_to_tell": 10}, "mean_difference": 0.178, "mean_absolute_difference_as_percent_of_the_mean_size": 6.1, "mean_absolute_difference_in_changes_between_members_as_percent_of_their_mean_size": null}}}]}